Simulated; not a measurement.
{"series": "Pairs of C on a site of N with a defect on a site of Al in wurtzite AlN, at the charge -1", "what_changes": "the partner", "about": "These values are gathered from the members' own records, and the series may have further members that aren't given here. A pair of members is compared in the methods that have both. The methods disagree on it if two put it in opposite orders, each by more than any stated margin, and it's otherwise too close to tell if one is within that margin. Signs are counted likewise. A percentage is null where the mean size is within the margin. Agreement between methods doesn't show that they're right.", "quantities": [{"quantity": "the relaxation volume with the Fermi level tied to the valence band's edge, in Å³", "methods_and_checks": ["Plane-wave PAW DFT, from supercells' stresses, with each method on its own lattice. Against measurements, and as a share of their mean size, HSE06 missed the volumes of 12 dopants in Si, Ge, GaAs and diamond by 20% on average, the pressure shifts of 16 levels in Si, Ge, GaAs and InP by 19%, and the traceless dipoles of 6 defects in Si and diamond by 26%, with every clear sign right. Most of those levels' shifts are largely the band's own. No other host was checked, and so no oxide or nitride."], "members": [{"member": "B on a site of Al", "HSE06": -5.8, "DD-r²SCAN": -5.5, "r²SCAN": -5.7}, {"member": "Be on a site of Al", "HSE06": 0.6, "DD-r²SCAN": 0.8, "r²SCAN": 0.5}, {"member": "Ca on a site of Al", "HSE06": 15.9, "DD-r²SCAN": 15.9, "r²SCAN": 15.7}, {"member": "Ga on a site of Al", "HSE06": 6.3, "DD-r²SCAN": 6.2, "r²SCAN": 6.1}, {"member": "Hf on a site of Al", "HSE06": 13.5, "DD-r²SCAN": 13.5, "r²SCAN": 13.4}, {"member": "Li on a site of Al", "HSE06": 6.5, "DD-r²SCAN": 6.5, "r²SCAN": 6.3}, {"member": "Mg on a site of Al", "HSE06": 8.7, "DD-r²SCAN": 8.7, "r²SCAN": 8.6}, {"member": "Sc on a site of Al", "note": "In the search this pair lay above its separated parts at every Fermi level, so it isn't bound, and would last only while they can't move.", "HSE06": 10.9, "DD-r²SCAN": 11.0, "r²SCAN": 10.8}, {"member": "Ti on a site of Al", "HSE06": 8.8, "DD-r²SCAN": 9.0, "r²SCAN": 8.6}, {"member": "Y on a site of Al", "note": "In the search this pair lay above its separated parts at every Fermi level, so it isn't bound, and would last only while they can't move.", "HSE06": 16.2, "DD-r²SCAN": 16.3, "r²SCAN": 16.3}, {"member": "Zn on a site of Al", "HSE06": 7.6, "DD-r²SCAN": 7.6, "r²SCAN": 7.2}, {"member": "Zr on a site of Al", "HSE06": 13.2, "DD-r²SCAN": 13.4, "r²SCAN": 13.3}], "agreement": {"margin": 0.7, "all methods": {"on_each_member's_sign": {"agree": 11, "disagree": 0, "too_close_to_tell": 1}, "on_each_pair's_order": {"agree": 62, "disagree": 0, "too_close_to_tell": 4}}, "DD-r²SCAN against HSE06": {"on_each_member's_sign": {"agree": 11, "disagree": 0, "too_close_to_tell": 1}, "on_each_pair's_order": {"agree": 62, "disagree": 0, "too_close_to_tell": 4}, "mean_difference": 0.0833, "mean_absolute_difference_as_percent_of_the_mean_size": 1.1, "mean_absolute_difference_in_changes_between_members_as_percent_of_their_mean_size": 1.9}, "r²SCAN against HSE06": {"on_each_member's_sign": {"agree": 11, "disagree": 0, "too_close_to_tell": 1}, "on_each_pair's_order": {"agree": 62, "disagree": 0, "too_close_to_tell": 4}, "mean_difference": -0.108, "mean_absolute_difference_as_percent_of_the_mean_size": 1.7, "mean_absolute_difference_in_changes_between_members_as_percent_of_their_mean_size": 2.3}}}]}